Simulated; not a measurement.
{"film": "amorphous In–Ga–Zn oxide (In:Ga:Zn = 4:2:3)", "defect": "an added H₂ molecule", "series": "H₂ molecules in amorphous In–Ga–Zn oxide (In:Ga:Zn = 4:2:3), from site to site", "method": "Plane-wave PAW DFT in our DFT code, at the one k-point (¼, ¼, ¼) and at the film's own fixed lattice. r²SCAN found the structures, with the middle of a smooth cutoff at 330 eV in the searches and then at 540 eV. HSE06, DD-PBE0 and HISS are single points at those structures, at 510 eV. DD-PBE0 has 1/ε∞ = 0.267 of exact exchange, by the film's calculated ε∞, and HISS is a double range-separated hybrid. An even number of electrons was relaxed without spin, and then tested for a lower magnetic state in r²SCAN, but in the hybrids only at saddles with a narrow gap. \"HSE06, relaxed\" is no single point, but has each structure converged again in HSE06. At each charge DFT relaxed starting structures about the site, and for a full shell that stayed there a learned potential proposed more. The lowest form at the site was taken, which needn't be the lowest in the cell. Where hops were searched, it then settled, step by step, into any lower minimum that it reaches with its electrons kept, either over less than 0.2 eV or, if that minimum is no hop away, by a way no higher than its lowest hop. Values are for the settled form unless they say otherwise. Only intact H₂ was searched, and a split pair may lie lower. Its turning is treated as a harmonic vibration, which is crude in a wide void. A hop moves an O or H by over 1.5 Å to another site, or changes what an H is bonded to. It keeps any trapped electrons at every minimum and saddle on its way, and in r²SCAN has a barrier back of at least 0.15 eV. Its barrier is r²SCAN's highest saddle over the start, with no zero-point energy or correction for images. Where it has several, those within 0.1 eV of that one were tested too, and some lower ones, as where its prefactor is large. Its rate adds the waiting time over any of them that lengthens the wait by a quarter or more in some method. An untested one may still be the slowest. A rate is along that one way, and counts no time in any minimum but the start. A hop's end may fall further. A single hop may be undone, so these aren't the activation energies of diffusion. Climbing-image nudged elastic bands (NEBs) ran towards the likeliest neighbouring minima. A saddle was sought at each hump, and any that converged was relaxed down both sides, until saddles, or NEBs with no hump, joined the two ends, or a few rounds had run. The lowest hops found are given, with each sort of end in turn. Rates are from harmonic transition-state theory with quantum modes and no thermal expansion, times Skodje and Truhlar's tunnelling factor for a parabolic barrier. A prefactor is one saddle's rate divided by exp(−barrier/kT), so it includes the zero-point energy, which the barrier leaves out. Every method's rate has r²SCAN's prefactor, in which any other mode within 15 cm⁻¹ of zero counts as 15. The modes are the whole cell's, at the lower cutoff. Structures and charges are r²SCAN's. In, Ga and Zn count as bonded to O within 2.65, 2.35 and 2.5 Å, and to H within 2.45, 2.2 and 2.25. A bond to O is broken or made if it passes that by 0.15 Å on both sides. Coordinates are in Å from the O, the vacant site, the H or the middle of two H.", "film's_making": "The film is modelled by 6 cubic, periodic and stoichiometric cells of 168 atoms, with no surface and no hydrogen of their own. A learned potential cooled each from a melt, at 10 K/ps from 1,900 to 700 K, at no pressure. 2 more of this film's cells were dropped for beginning to crystallise. r²SCAN relaxed the cells to zero pressure, though a cube keeps a shear stress of about 1 GPa, and aged them: it put a vacancy (neutral, and +2) or a proton at each O, or a hydride beside each metal atom, relaxed, undid that and relaxed again, and kept any form that was over 0.04 eV lower with no O–O or metal–metal bond. A wider search can still find lower ones. A sputtered or ALD film isn't made so, and its structure may differ.", "known_errors": "At 34 sites r²SCAN's search was repeated with twice the effort and another seed. Of their 50 lowest barriers, 37 stayed within 0.05 eV. The rest moved by a median of 24%, and three several-fold, mostly as the defect began in another form. At the full cutoff and with opposite finite differences, 12 hops' r²SCAN prefactors moved by 0.08 of a decade (root mean square; 20%), but the harmonic approximation itself wasn't tested. Converged again in cells eight times as large, in r²SCAN at the lower cutoff, 61 barriers moved by 0.10 eV (root mean square; 12% of their mean), and most where the defect rearranges the film widely. Nine more had saddles whose filled level lay over r²SCAN's conduction edge or within 0.3 eV of it, and at least four of those ionised. Even with their electrons kept at the defect, the nine fell by 25% on average (17% in HSE06 at those structures), and two by over 75%. At the same structures, 31 r²SCAN barriers differed in VASP by 0.05 eV (root mean square; 6%). Against the RPA at the same structures, 36 barriers of defects with H were on average 12% lower in r²SCAN, and 7 to 8% in HSE06 and DD-PBE0, while HISS's scattered by 12%. For 24 of bare vacancies, the root mean square difference was 5% in HSE06 and DD-PBE0, 10% in r²SCAN and 14% in HISS.", "lab_check": "We found no measured barrier or rate that is known to be this defect's, so these values are unchecked. Models of films' anneals and transistors' drift that were built on like calculations have missed their tests against measurements.", "cell": {"atoms": "In32 Ga16 Zn24 O96", "side_Å": 12.83, "film's_density_g/cm³": 6.04}, "site": "cell 1, site 76, an O that was chosen beside its cell's widest void", "charges": [{"charge": "0", "start": {"hydrogen_is": "H₂", "hydrogen": [{"nearest_O_Å": 2.337, "its_metals": "Zn at 2.24 Å (4 O)", "other_H_Å": 0.755, "Bader_charge_e": -0.03}, {"nearest_O_Å": 2.175, "other_H_Å": 0.755, "Bader_charge_e": 0.01}]}, "search": "66 relaxations at neighbouring places, 28 NEBs and 30 saddles", "hops": [{"hop": "from H₂ to one H on metal and a hydroxyl", "saddles_on_the_way": 2, "H_moves_Å": [1.61, 1.17], "film's_change": {"furthest_move": "Zn by 0.58 Å", "move_over_0.5_Å": "1 Zn", "bonds_broken": "1 Zn–O", "bonds_made": "1 Zn–O"}, "saddle": {"its_unstable_mode_moves_most": "H", "hydrogen": [{"nearest_O_Å": 1.363, "next_O_Å": 2.33, "between_those_O_Å": 2.71, "nearest_O's_metals": "Zn at 1.94 Å (4 O), In at 2.15 Å (5 O), In at 2.17 Å (6 O)", "its_metals": "Zn at 2.08 Å (4 O), Zn at 2.23 Å (4 O)", "other_H_Å": 0.916, "Bader_charge_e": 0.33}, {"nearest_O_Å": 2.274, "its_metals": "Zn at 1.85 Å (4 O)", "other_H_Å": 0.916, "Bader_charge_e": -0.36}], "atoms_within_3.5_Å_of_the_moving_H_xyz": "H 0.00 0.00 0.00; H 0.10 -0.59 -0.70; O -0.30 0.76 1.09; Zn 0.69 0.76 -1.81; Zn -0.60 -0.97 1.92; O 2.09 1.02 -0.18; In -1.32 2.38 0.13; O -1.02 1.72 -1.87; Zn -2.19 0.21 -1.73; In 1.56 1.29 2.08; O 1.21 -1.02 2.67; O -2.12 -1.72 -1.64; O -3.06 1.11 -0.13; Zn -0.45 -2.06 -2.61; Ga 3.37 -0.27 0.06; O 0.45 3.43 -0.32", "imaginary_wavenumber_cm⁻¹": 673}, "end": {"hydrogen_is": "one H on metal and a hydroxyl", "hydrogen": [{"nearest_O_Å": 0.996, "next_O_Å": 1.68, "between_those_O_Å": 2.54, "nearest_O's_metals": "Zn at 1.98 Å (4 O), In at 2.20 Å (5 O), In at 2.29 Å (6 O)", "other_H_Å": 1.981, "Bader_charge_e": 0.61}, {"nearest_O_Å": 2.582, "its_metals": "Zn at 1.63 Å (3 O), Zn at 2.09 Å (4 O)", "other_H_Å": 1.981, "Bader_charge_e": -0.44}]}, "end_over_the_start_eV": {"r²SCAN": -0.09, "HSE06": -0.17, "DD-PBE0": -0.17, "HISS": -0.11, "HSE06, relaxed": -0.17}, "barrier_eV": {"r²SCAN": 0.34, "HSE06": 0.36, "DD-PBE0": 0.38, "HISS": 0.48, "HSE06, relaxed": 0.36}, "barrier's_range_across_methods": {"eV": 0.13, "percent_of_their_mean": 34}, "zero-point_change_eV": -0.04, "rates": {"100 °C": {"prefactor_THz": 16.0, "log10_of_the_rate_per_second": {"r²SCAN": 8.6, "HSE06": 8.3, "DD-PBE0": 8.1, "HISS": 6.8, "HSE06, relaxed": 8.3}, "range_in_decades": 1.8, "H's_rate_over_D's": 2.3}, "250 °C": {"prefactor_THz": 9.0, "log10_of_the_rate_per_second": {"r²SCAN": 9.6, "HSE06": 9.4, "DD-PBE0": 9.3, "HISS": 8.4, "HSE06, relaxed": 9.5}, "range_in_decades": 1.3, "H's_rate_over_D's": 2.1}, "400 °C": {"prefactor_THz": 6.2, "log10_of_the_rate_per_second": {"r²SCAN": 10.2, "HSE06": 10.1, "DD-PBE0": 10.0, "HISS": 9.2, "HSE06, relaxed": 10.1}, "range_in_decades": 1.0, "H's_rate_over_D's": 1.9}}}, {"hop": "from H₂ to one H on metal and a hydroxyl", "saddles_on_the_way": 1, "H_moves_Å": [1.94, 1.25], "film's_change": {"furthest_move": "In by 0.42 Å", "bonds_broken": "1 In–O"}, "saddle": {"its_unstable_mode_moves_most": "H", "hydrogen": [{"nearest_O_Å": 1.502, "its_metals": "Zn at 2.07 Å (3 O)", "other_H_Å": 0.852, "Bader_charge_e": 0.28}, {"nearest_O_Å": 2.354, "its_metals": "Zn at 1.89 Å (3 O)", "other_H_Å": 0.852, "Bader_charge_e": -0.3}], "atoms_within_3.5_Å_of_the_moving_H_xyz": "H 0.00 0.00 0.00; H -0.60 -0.50 -0.35; O 1.13 0.81 0.57; Zn -0.73 0.70 -1.81; O -1.31 0.77 1.91; Ga 2.42 -0.47 0.76; Zn 1.31 2.47 -0.51; O 0.98 1.48 -2.23; O 2.43 -1.27 -1.20; In 0.57 1.12 2.77; O -2.24 1.67 -1.26; Zn -1.63 -1.01 2.41; O -0.37 -0.90 -2.95; Zn 1.64 -0.27 -2.63; In -2.29 2.19 0.79; O 2.11 -2.32 1.02; O -0.53 3.26 0.29; Zn -1.46 -2.26 -2.02; Zn -3.27 0.03 -1.03; O 0.18 -1.20 3.24; Ga 1.62 -3.00 -0.72", "imaginary_wavenumber_cm⁻¹": 357}, "end": {"hydrogen_is": "one H on metal and a hydroxyl", "hydrogen": [{"nearest_O_Å": 1.02, "next_O_Å": 1.52, "between_those_O_Å": 2.53, "nearest_O's_metals": "Ga at 1.85 Å (5 O), Zn at 2.05 Å (5 O), Zn at 2.36 Å (4 O)", "other_H_Å": 2.341, "Bader_charge_e": 0.62}, {"nearest_O_Å": 2.53, "its_metals": "Zn at 1.65 Å (4 O), Zn at 1.99 Å (4 O)", "other_H_Å": 2.341, "Bader_charge_e": -0.45}]}, "end_over_the_start_eV": {"r²SCAN": -0.16, "HSE06": -0.26, "DD-PBE0": -0.26, "HISS": -0.22, "HSE06, relaxed": -0.27}, "barrier_eV": {"r²SCAN": 0.4, "HSE06": 0.39, "DD-PBE0": 0.39, "HISS": 0.4, "HSE06, relaxed": 0.39}, "barrier's_range_across_methods": {"eV": 0.01, "percent_of_their_mean": 4}, "zero-point_change_eV": 0.01, "rates": {"100 °C": {"prefactor_THz": 1.9, "log10_of_the_rate_per_second": {"r²SCAN": 6.9, "HSE06": 7.0, "DD-PBE0": 7.0, "HISS": 6.9, "HSE06, relaxed": 7.1}, "range_in_decades": 0.2, "H's_rate_over_D's": 1.6}, "250 °C": {"prefactor_THz": 1.6, "log10_of_the_rate_per_second": {"r²SCAN": 8.3, "HSE06": 8.5, "DD-PBE0": 8.4, "HISS": 8.4, "HSE06, relaxed": 8.5}, "range_in_decades": 0.1, "H's_rate_over_D's": 1.7}, "400 °C": {"prefactor_THz": 1.4, "log10_of_the_rate_per_second": {"r²SCAN": 9.1, "HSE06": 9.2, "DD-PBE0": 9.2, "HISS": 9.2, "HSE06, relaxed": 9.2}, "range_in_decades": 0.1, "H's_rate_over_D's": 1.6}}}, {"hop": "H₂ moves to another place", "saddles_on_the_way": 1, "H_moves_Å": [4.17, 4.44], "film's_change": {"furthest_move": "O by 0.32 Å"}, "saddle": {"its_unstable_mode_moves_most": "H", "hydrogen": [{"nearest_O_Å": 1.735, "its_metals": "Zn at 2.22 Å (4 O)", "other_H_Å": 0.758, "Bader_charge_e": 0.05}, {"nearest_O_Å": 1.846, "its_metals": "Zn at 2.19 Å (5 O)", "other_H_Å": 0.758, "Bader_charge_e": -0.09}], "atoms_within_3.5_Å_of_the_moving_H_xyz": "H 0.00 0.00 0.00; H -0.63 0.26 0.32; O 1.54 -1.00 0.13; Zn 0.33 -1.49 -1.57; Zn 0.66 -1.48 1.81; O -1.96 1.36 0.51; Zn 2.18 0.72 0.92; Zn -2.24 0.43 -1.21; O -1.66 -1.34 -1.74; Zn -0.58 2.58 0.82; O 1.00 0.12 -2.64; O 1.21 2.24 1.58; O -1.00 -2.27 2.27; O 3.23 1.17 -0.66", "imaginary_wavenumber_cm⁻¹": 368}, "end": {"hydrogen_is": "H₂", "hydrogen": [{"nearest_O_Å": 2.004, "other_H_Å": 0.749, "Bader_charge_e": -0.04}, {"nearest_O_Å": 1.9, "other_H_Å": 0.749, "Bader_charge_e": 0.02}]}, "end_over_the_start_eV": {"r²SCAN": 0.65, "HSE06": 0.59, "DD-PBE0": 0.58, "HISS": 0.52, "HSE06, relaxed": 0.59}, "barrier_eV": {"r²SCAN": 1.21, "HSE06": 1.17, "DD-PBE0": 1.17, "HISS": 1.18, "HSE06, relaxed": 1.17}, "barrier's_range_across_methods": {"eV": 0.04, "percent_of_their_mean": 4}, "zero-point_change_eV": 0.03, "rates": {"100 °C": {"prefactor_THz": 2.0, "log10_of_the_rate_per_second": {"r²SCAN": -4.0, "HSE06": -3.5, "DD-PBE0": -3.5, "HISS": -3.7, "HSE06, relaxed": -3.4}, "range_in_decades": 0.6, "H's_rate_over_D's": 1.3}, "250 °C": {"prefactor_THz": 2.3, "log10_of_the_rate_per_second": {"r²SCAN": 0.7, "HSE06": 1.1, "DD-PBE0": 1.1, "HISS": 1.0, "HSE06, relaxed": 1.1}, "range_in_decades": 0.4, "H's_rate_over_D's": 1.4}, "400 °C": {"prefactor_THz": 2.5, "log10_of_the_rate_per_second": {"r²SCAN": 3.3, "HSE06": 3.6, "DD-PBE0": 3.6, "HISS": 3.5, "HSE06, relaxed": 3.7}, "range_in_decades": 0.3, "H's_rate_over_D's": 1.4}}}]}], "note_on_the_runs": "A run of rough relaxations has up to four, with the time of all and the steps of the longest.", "run_times": ["rough r²SCAN relaxations of a search, in our DFT code, 18 runs (170 atoms): 69 to 558 s each on 8 vCPUs (AMD EPYC).", "rough r²SCAN bands, with their saddles and descents, in our DFT code, 28 runs (170 atoms): 227 to 1,782 s each on 8 vCPUs (AMD EPYC, Intel Xeon).", "r²SCAN saddle search and single point, in our DFT code, 3 runs (170 atoms): 265 to 343 s each on 8 vCPUs (AMD EPYC).", "single points in HSE06, DD-PBE0, HISS, with the search for lower states, in our DFT code, 6 runs (170 atoms): 38 to 49 s each on one H200.", "HSE06 saddle search and single point, in our DFT code, 3 runs (170 atoms): 27 to 33 s each on one H200.", "r²SCAN relaxation and single point, in our DFT code, 3 runs (170 atoms): 230 to 292 s each on 8 vCPUs (AMD EPYC).", "HSE06 relaxation and single point, in our DFT code, 3 runs (170 atoms): 31 to 33 s each on one H200.", "the whole cell's rough r²SCAN force constants, by finite differences, in our DFT code, 4 runs (170 atoms): 175 to 208 s each on one H200."]}